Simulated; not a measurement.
{"property": "segregation of a dopant, solute or vacancy to a planar fault", "host": "NiAl", "host_structure": "B2", "fault": "antiphase boundary on (1 1 2), with a shift of 1/2[1 1 -1]", "guest": "Pd on a site of Ni", "series": ["Guests on sites of Ni at the antiphase boundary on (1 1 2), with a shift of 1/2[1 1 -1] in B2 NiAl"], "definition": "A segregation energy is that of the cell with the guest at a site, less that with it at the reference, 12.3 Å from the fault's middle. A negative one means that the fault binds the guest.", "method": "r²SCAN, with plane waves and PAW, in a fixed periodic cell of 168 sites, in which the faults lie 25 Å apart and the guest 8.1 Å from its images. The learned potential PET-MAD, which knows no charge, relaxed 15 starts, with the guest or its neighbours pushed off each site. r²SCAN relaxed every atom, from each ideal site, keeping each start's symmetry. The plane waves faded out smoothly about a cutoff of 480 eV, with Gaussian smearing of 0.2 eV, and energies are taken to zero width. It was relaxed on 3×3×1 k-points, and its energy is on 9×7×2. The DFT code's search for lower electronic states ran on each final structure, on the coarser mesh, and included magnetic ones. PBEsol and RPBE repeated the main sites as single points on r²SCAN's structures, at 360 and 360 eV. The structures were scaled by 0.999 for PBEsol and 1.018 for RPBE, which brings the pure host to that functional's own volume. There is no spin–orbit coupling, and no vibration or temperature. Neighbours are listed out to 3.03 Å, or to 1.22 times the nearest one's distance if that is more.", "known_errors": "These segregation energies haven't been checked against measurements. Wider or longer cells, or denser k-meshes, moved the energies of ten substitutional solutes in nonmagnetic elemental metals by 0.005 eV (5%) on average, and at most by 0.02. Larger cells weren't tried in compounds. A search with three times the starts and no symmetry changed one of 13 cases drawn at random, none of them an interstitial, by over 0.01 eV. That was Ni in TiN, by 0.06, which can leave its site in several directions. A metal's expansion is an estimate, corrected by the finer mesh's stress and a guessed stiffness, and can differ by 0.05 Å from its relaxed structure's.", "segregation_energy_on_the_site_nearest_the_fault's_middle_eV": {"r2SCAN": -0.307, "PBEsol": -0.297, "RPBE": -0.274}, "agreement": "The methods agree on the sign. They span 0.033, or 11% of their mean size.", "sites": [{"height_ang": -0.52, "segregation_energy_eV": {"r2SCAN": -0.307, "PBEsol": -0.297, "RPBE": -0.274}, "r2SCAN": {"without_the_guest": {"neighbours_ang": "2 Al at 2.458, 1 Al at 2.471, 1 Al at 2.496, 1 Ni at 2.552, 1 Al at 2.602, 2 Ni at 2.605, 2 Al at 2.738, 1 Ni at 2.805, 1 Al at 2.982", "bader_charge_e": -1.52}, "neighbours_ang": "2 Al at 2.537, 1 Al at 2.542, 1 Al at 2.551, 1 Al at 2.640, 1 Ni at 2.646, 2 Ni at 2.702, 2 Al at 2.750, 1 Ni at 2.866, 1 Al at 2.986, 2 Ni at 3.010", "move_off_the_site_ang": 0.02, "bader_charge_e": -2.06, "segregation_on_the_coarser_mesh_eV": -0.308}}, {"height_ang": -1.81, "segregation_energy_eV": {"r2SCAN": -0.064, "PBEsol": -0.053, "RPBE": -0.06}, "r2SCAN": {"without_the_guest": {"neighbours_ang": "3 Al at 2.423, 1 Al at 2.448, 2 Al at 2.476, 1 Al at 2.513, 1 Ni at 2.552, 2 Ni at 2.800, 1 Ni at 2.851", "bader_charge_e": -1.92}, "neighbours_ang": "2 Al at 2.496, 1 Al at 2.520, 1 Al at 2.541, 2 Al at 2.562, 1 Al at 2.569, 1 Ni at 2.632, 2 Ni at 2.842, 1 Ni at 2.949, 2 Ni at 3.005, 1 Al at 3.033", "move_off_the_site_ang": 0.09, "bader_charge_e": -2.24, "segregation_on_the_coarser_mesh_eV": -0.063}}, {"height_ang": -2.9, "segregation_energy_eV": {"r2SCAN": -0.03}, "r2SCAN": {"without_the_guest": {"neighbours_ang": "1 Al at 2.462, 1 Al at 2.468, 2 Al at 2.483, 3 Al at 2.491, 1 Al at 2.513, 2 Ni at 2.800, 1 Ni at 2.805, 1 Ni at 2.880, 2 Ni at 2.900", "bader_charge_e": -1.84}, "neighbours_ang": "1 Al at 2.521, 2 Al at 2.549, 4 Al at 2.555, 1 Al at 2.576, 2 Ni at 2.812, 1 Ni at 2.819, 1 Ni at 2.888, 2 Ni at 2.900", "move_off_the_site_ang": 0.01, "segregation_on_the_coarser_mesh_eV": -0.03}}, {"height_ang": -11.11, "segregation_energy_eV": {"r2SCAN": -0.002}, "r2SCAN": {"without_the_guest": {"neighbours_ang": "6 Al at 2.479, 2 Al at 2.482, 5 Ni at 2.864, 1 Ni at 2.869", "bader_charge_e": -1.94}, "neighbours_ang": "2 Al at 2.537, 5 Al at 2.546, 1 Al at 2.549, 4 Ni at 2.871, 1 Ni at 2.879, 1 Ni at 2.884", "move_off_the_site_ang": 0.0, "bader_charge_e": -2.33, "segregation_on_the_coarser_mesh_eV": 0.0}}, {"height_ang": -12.29, "role": "the reference", "stands_at_eV": 0.0, "r2SCAN": {"without_the_guest": {"neighbours_ang": "8 Al at 2.480, 6 Ni at 2.864", "bader_charge_e": -1.94}, "neighbours_ang": "2 Al at 2.537, 6 Al at 2.547, 4 Ni at 2.870, 2 Ni at 2.879", "move_off_the_site_ang": 0.0, "bader_charge_e": -2.34}}], "relaxation_volume_at_the_reference_from_the_cell's_pressure_r2SCAN_ang3": 5.3, "clean_fault_r2SCAN": {"energy_mJ_per_m2": 826, "expansion_along_the_normal_ang": 0.14, "volume_for_each_site_ang3": 11.81}, "perfect_crystal_r2SCAN": {"space_group": "Pm-3m (221)", "unstrained_cell_to_which_the_indices_refer": {"a_ang": 2.864, "b_ang": 2.864, "c_ang": 2.864, "alpha": 90.0, "beta": 90.0, "gamma": 90.0}, "bulk_modulus_at_fixed_shape_and_sites_GPa": 176}, "structures_r2SCAN": {"about": "The atoms are those nearest the guest, in Å from it, with z along the fault's normal.", "cell_ang": [[8.1, 0.0, 0.0], [0.0, 9.921, 0.0], [-2.025, -2.5, 24.695]], "at_a_height_of_-0.52_ang": ["Pd 0.000 0.000 0.000", "Al -2.062 -0.659 -1.322", "Al 2.063 -0.658 -1.321", "Al 0.000 2.539 -0.137", "Al 0.000 -2.547 -0.137", "Al 0.001 0.951 -2.462", "Ni 0.000 -0.722 2.546", "Ni 2.103 1.199 1.201", "Ni -2.103 1.200 1.200", "Al -2.036 -1.321 1.292", "Al 2.036 -1.322 1.292", "Ni 0.001 -1.545 -2.414", "Al 0.000 1.742 2.424", "Ni -2.022 1.806 -1.305", "Ni 2.023 1.807 -1.305", "Ni 2.026 -3.157 -1.319", "Ni -2.025 -3.158 -1.320", "Al 0.000 -3.210 2.434", "Ni 4.051 -0.042 -0.028", "Al 2.028 0.204 3.581", "Al -2.028 0.204 3.580", "Ni 2.025 0.142 -3.627", "Ni -2.024 0.142 -3.628", "Ni 0.001 3.433 -2.408", "Al 2.039 3.650 1.282", "Al -2.038 3.651 1.282", "Ni -2.034 -3.785 1.161", "Ni 2.034 -3.786 1.161"], "at_the_reference": ["Pd 0.000 0.000 0.000", "Al 0.000 -2.537 -0.002", "Al 0.000 2.537 0.002", "Al -2.075 -0.854 -1.204", "Al -2.074 0.854 1.204", "Al 2.074 -0.854 -1.204", "Al 2.075 0.854 1.204", "Al 0.000 0.842 -2.406", "Al 0.000 -0.842 2.406", "Ni -2.032 -1.650 1.178", "Ni -2.031 1.650 -1.178", "Ni 2.031 -1.650 1.178", "Ni 2.032 1.650 -1.178", "Ni 0.000 -1.661 -2.351", "Ni 0.000 1.661 2.351", "Ni 4.050 0.000 0.000", "Ni 0.000 3.307 -2.347", "Ni 0.000 -3.307 2.347", "Ni -2.029 -3.320 -1.180", "Ni 2.029 3.320 1.180", "Ni -2.029 3.320 1.180", "Ni 2.029 -3.320 -1.180", "Ni -2.029 0.010 3.526", "Ni 2.029 -0.010 -3.526", "Ni -2.029 -0.010 -3.527", "Ni 2.029 0.010 3.527"]}, "run_times": ["r²SCAN relaxation of the perfect crystal, in the DFT code (2 atoms): 16 s on 8 vCPUs (AMD EPYC).", "a search of a boundary's structures on the learned potential PET-MAD (42 atoms): 54 s on 16 vCPUs (AMD EPYC).", "r²SCAN relaxation of a fault, with single points of it and of the perfect crystal, in the DFT code (42 atoms): 952 s on 16 vCPUs (AMD EPYC).", "a search of a guest's sites and forms on the learned potential PET-MAD (168 atoms): 51 s on 16 vCPUs (Intel Xeon).", "r²SCAN runs of the wide cell without a guest, in the DFT code, 2 runs (168 atoms): 528 to 805 s each on 16 vCPUs (Intel Xeon 6975P-C).", "r²SCAN relaxation and single point of a guest at one site, in the DFT code, 5 runs (168 atoms): 1,480 to 2,554 s each on 32 vCPUs (AMD EPYC 9755, Intel Xeon).", "PBEsol search for the perfect crystal's volume, in the DFT code (2 atoms): 5 s on 8 vCPUs (AMD EPYC).", "PBEsol single points on r²SCAN's structures, in the DFT code, 3 runs (168 atoms): 539 to 1,217 s each on 16 vCPUs (Intel Xeon 6975P-C).", "RPBE search for the perfect crystal's volume, in the DFT code (2 atoms): 7 s on 8 vCPUs (AMD EPYC).", "RPBE single points on r²SCAN's structures, in the DFT code (168 atoms): 969 s on 16 vCPUs (Intel Xeon Platinum 8488C).", "RPBE single points on r²SCAN's structures, in the DFT code, 2 runs (168 atoms): 647 to 671 s each on 32 vCPUs (AMD EPYC 9755, Intel Xeon)."]}